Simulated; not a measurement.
{"material": "F-43m BeS(111)B on P6₃/mmc WSe₂(0001)", "family": "junctions of semiconductors and insulators", "design": {"substrate": "WSe2", "film": "BeS", "fit": 1}, "method": "One abrupt interface between two stoichiometric slabs in vacuum, at 0 K, with the film strained to the substrate. Indices are on the axes of each space group's standard setting. Each crystal was relaxed beforehand in r²SCAN+rVV10 in VASP. The learned potential PET-MAD ranked its faces and endings, and with D3 chose the arrangement, and but for magnetic metals and some other magnets set the film's thinning and inner displacements and each slab's far face, which DFT holds as they are. r²SCAN+rVV10 in our DFT code (PAW, 480 eV, dipole correction) relaxed up to 6 Å on each side of the interface, and the same atoms of each slab alone, for up to three pairs of endings. The values are those of the pair with the highest work of separation less the cost of its two cuts, which is the potential's less what the bare slabs gain in DFT. Band edges are those of the unstrained bulk crystals in HSE06, plus any spin–orbit shift from r²SCAN in VASP, lined up by the atoms' potentials in each slab's middle, and followed to the interface along any field there.", "check_against_measurements": {"summary": "The valence offsets were compared with published measurements on 103 pairs, whatever face was measured, and the conduction offsets on 40, many of them derived from measured gaps. They were 0.91 and 0.93 eV off (root mean square). Half of the valence offsets were within 0.38 eV, but 19 missed by over 1 eV, and the worst by 3.9 eV. Sorted afterwards, those with a face that is said to be made neutral by a partly filled plane, or with a warning of a field, did no better than predicting no change, and those with a gap of over 6 eV were about 1.2 eV off. The work and the dipole are unchecked. About a fifth of the library was added after this comparison: most of its magnets, ordered alloys and semimetals, every crystal of over 24 atoms, and those with Pr, Nd or a noble gas.", "properties": {"valence offset": {"bar": "missed, with a mean error in a change of 0.92 eV, against a bar of 0.35 and 1.76 for predicting no change", "least_change_taken_as_resolved": "0.95 eV"}, "conduction offset": {"bar": "missed, with a mean error in a change of 0.70 eV, against a bar of 0.35 and 1.42 for predicting no change", "least_change_taken_as_resolved": "0.95 eV"}}}, "known_limit": "Our DFT code often warns that a k-mesh, which is shifted off Γ, lacks the crystal's symmetry. For 107 bulk crystals with that warning, the HSE06 gaps were within 0.1 eV of VASP's. Its effect on the slabs is untested.", "warnings": ["Nothing tests how far the two crystals would react in time, or whether this interface could be grown. Other faces, endings or oxygen contents can give very different values."], "caution": "Some of these results are doubtful; see the notes after them.", "substrate": {"formula": "WSe2", "space_group": "P6_3/mmc", "lattice_lengths_A": [3.299, 3.299, 13.083], "face": "(0001)", "cells_in_the_ending": 1, "outer_planes_before_relaxing": "Se, W at 1.7 Å", "on_the_relaxed_bare_face": "each element's outermost atom lies at a depth of 0.0 Å for Se and 1.7 Å for W", "hse06_gap_eV": 1.42, "r2scan_rvv10_gap_without_spin_orbit_coupling_eV": 1.12, "spin_orbit_coupling_included": true, "bare_ionisation_energy_eV": 5.12, "bare_electron_affinity_eV": 3.7}, "film": {"formula": "BeS", "space_group": "F-43m", "lattice_lengths_A": [4.865, 4.865, 4.865], "face": "(111)B", "cells_in_the_ending": 4, "outer_planes_before_relaxing": "Be, S₄ at 2.1 Å, Be₄ at 2.8 Å", "on_the_relaxed_bare_face": "each element's outermost atom lies at a depth of 0.0 Å for Be and 0.5 Å for S", "note": "The lattice lengths are the unstrained crystal's, and the bare levels the strained film's.", "hse06_gap_eV": 4.08, "r2scan_rvv10_gap_without_spin_orbit_coupling_eV": 3.53, "spin_orbit_coupling_included": false, "bare_ionisation_energy_eV": 6.61, "bare_electron_affinity_eV": 2.53}, "fit": "4 cells of BeS(111)B on 4 of WSe₂(0001), with [01-1] along [11-20], in 37.7 Å² and 112 atoms; the film is strained by −4.1% and −4.1% in the plane and +1.7% along its normal", "values": {"valence_offset_eV": -0.25, "conduction_offset_eV": 2.41, "work_of_separation_J_per_m2": 0.55, "shortest_distance_across_A": 2.26, "interface_dipole_eV": 1.24, "alignment": "straddling (type I), with the lower conduction edge in WSe₂ and the higher valence edge in WSe₂"}, "standard_errors": {}, "definitions": {"valence_offset_eV": "The film's valence edge less the substrate's.", "conduction_offset_eV": "The film's conduction edge less the substrate's.", "work_of_separation_J_per_m2": "The energy to part the interface into two relaxed slabs, with the film still strained.", "shortest_distance_across_A": "The shortest distance between an atom of the substrate and one of the film.", "interface_dipole_eV": "How far joining raises the film's levels against the substrate's, from where a common vacuum level puts them."}, "search": ["the learned potential PET-MAD, with D3's dispersion, relaxed 32 placings of 2 pairs of endings, and has a work of separation of 0.63 J/m² for this one", "WSe₂ ends, before relaxing and in one cell of its face, in Se, W at 1.7 Å", "BeS(111)B is made neutral by a partly filled outer plane, and ends, before relaxing and in 4 cells of its face, in Be, S₄ at 2.1 Å, Be₄ at 2.8 Å"], "other_endings": ["in the same DFT with BeS ending in S₃, Be₄ at 0.7 Å, S₄ at 2.8 Å, which ranks 0.42 J/m² behind: valence offset −2.41 eV, conduction offset +0.25 eV, dipole +0.32 eV and work of separation 0.27 J/m², with a bare ionisation energy of 7.85 eV for BeS and S–Se nearest across (its joined cell's furthest atom, of Se, moved 1.84 Å; less sure, for a field in a slab, next to no gap in the joined cell, states deep in a bare slab's gap, a rearranged joined cell and a rearranged bare slab)"], "bonding": "shortest distance across 2.26 Å (Be–Se, the film's atom first); contacts within 1.17 times their covalent radii and 0.7 Å of both atoms' shortest: Be–Se 2.7 per nm² at 2.26 Å", "structure": {"cell_A": [[6.599, 0.0, 0.0], [-3.299, 5.715, 0.0], [0.0, 0.0, 60.48]], "symbols": "Se W Se Se W Se Se W Se Se W Se Se W Se Se W Se Se W Se Se W Se Se W Se Se W Se Se W Se Se W Se Se W Se Se W Se Se W Se Se W Se Be Be Be S S S S Be Be Be Be S S S S Be Be Be Be S S S S Be Be Be Be S S S S Be Be Be Be S S S S Be Be Be Be S S S S Be Be Be Be S S S S Be Be Be Be S S S S Be", "substrate_atoms": 48, "positions_from_the_learned_potential_A": [[1.66, 0.95, 7.06], [0.0, 1.9, 8.73], [1.65, 0.95, 10.39], [-0.0, 1.9, 13.7], [1.65, 0.95, 15.37], [-0.0, 1.9, 17.04], [1.65, 0.95, 20.24], [-0.0, 1.9, 21.91], [1.65, 0.95, 23.58], [4.94, 2.85, 26.77], [0.02, 1.88, 28.41], [4.94, 2.85, 30.02], [0.01, 3.8, 7.06], [-1.65, 4.76, 8.73], [0.0, 3.8, 10.39], [-1.65, 4.76, 13.7], [-0.0, 3.81, 15.37], [-1.65, 4.76, 17.04], [-0.0, 3.81, 20.24], [-1.65, 4.76, 21.91], [-0.0, 3.81, 23.58], [3.29, 5.7, 26.75], [-1.66, 4.78, 28.41], [3.29, 5.7, 30.08], [4.96, 0.95, 7.06], [3.3, 1.9, 8.73], [4.95, 0.95, 10.39], [3.3, 1.9, 13.7], [4.95, 0.95, 15.37], [3.3, 1.9, 17.04], [4.95, 0.95, 20.24], [3.3, 1.9, 21.91], [4.95, 0.95, 23.58], [1.64, 2.85, 26.74], [3.27, 1.88, 28.41], [1.64, 2.85, 30.08], [3.31, 3.8, 7.06], [1.65, 4.76, 8.73], [3.3, 3.8, 10.39], [1.65, 4.76, 13.7], [3.3, 3.81, 15.37], [1.65, 4.76, 17.04], [3.3, 3.81, 20.24], [1.65, 4.76, 21.91], [3.3, 3.81, 23.58], [-0.01, 5.7, 26.75], [1.64, 4.75, 28.41], [-0.01, 5.7, 30.08], [-0.0, 3.7, 53.41], [5.04, 1.0, 53.42], [1.56, 1.0, 53.41], [3.3, 5.58, 53.32], [1.76, 2.91, 53.32], [4.84, 2.92, 53.31], [0.0, 5.71, 53.29], [1.66, 2.85, 51.21], [3.3, 5.7, 51.22], [0.0, 5.71, 51.11], [4.95, 2.85, 51.21], [-1.65, 4.75, 50.43], [3.3, 1.9, 50.43], [0.01, 1.9, 50.44], [1.66, 4.75, 50.43], [3.3, 1.89, 48.34], [-1.65, 4.75, 48.34], [1.65, 4.75, 48.34], [0.0, 1.89, 48.34], [0.0, 3.8, 47.59], [4.95, 0.94, 47.59], [1.65, 0.94, 47.59], [3.3, 3.8, 47.59], [4.95, 0.94, 45.48], [0.0, 3.8, 45.48], [3.3, 3.8, 45.48], [1.65, 0.94, 45.48], [1.65, 2.85, 44.73], [3.3, 5.7, 44.73], [0.0, 5.7, 44.73], [4.95, 2.85, 44.73], [3.3, 5.7, 42.63], [1.65, 2.85, 42.63], [4.95, 2.85, 42.63], [0.0, 5.7, 42.63], [3.3, 1.89, 41.88], [-1.65, 4.75, 41.88], [1.65, 4.75, 41.88], [0.0, 1.89, 41.88], [-1.65, 4.75, 39.77], [3.3, 1.89, 39.77], [0.0, 1.89, 39.77], [1.65, 4.75, 39.77], [4.95, 0.94, 39.02], [0.0, 3.8, 39.02], [3.3, 3.8, 39.02], [1.65, 0.94, 39.02], [0.04, 3.82, 36.93], [4.95, 0.9, 36.93], [1.65, 0.94, 36.89], [3.26, 3.82, 36.93], [3.3, 5.7, 36.12], [1.66, 2.85, 36.12], [4.95, 2.85, 36.34], [0.0, 5.7, 36.12], [1.65, 2.93, 33.96], [3.23, 5.66, 33.97], [0.08, 5.65, 33.97], [4.95, 2.84, 34.37], [-1.64, 4.67, 33.31], [3.37, 1.92, 33.31], [-0.06, 1.93, 33.31], [1.66, 4.74, 33.13], [4.95, 2.84, 32.29]], "relaxed_positions_A": [[1.66, 0.95, 7.06], [0.0, 1.9, 8.73], [1.65, 0.95, 10.39], [0.0, 1.9, 13.7], [1.65, 0.95, 15.37], [0.0, 1.9, 17.04], [1.65, 0.95, 20.24], [0.0, 1.9, 21.91], [1.65, 0.95, 23.58], [4.94, 2.85, 26.84], [0.02, 1.88, 28.47], [4.94, 2.85, 30.09], [0.01, 3.8, 7.06], [-1.65, 4.76, 8.73], [0.0, 3.8, 10.39], [-1.65, 4.76, 13.7], [0.0, 3.81, 15.37], [-1.65, 4.76, 17.04], [0.0, 3.81, 20.24], [-1.65, 4.76, 21.91], [0.0, 3.81, 23.58], [3.29, 5.7, 26.8], [-1.65, 4.78, 28.47], [3.29, 5.7, 30.15], [4.96, 0.95, 7.06], [3.3, 1.9, 8.73], [4.95, 0.95, 10.39], [3.3, 1.9, 13.7], [4.95, 0.95, 15.37], [3.3, 1.9, 17.04], [4.95, 0.95, 20.24], [3.3, 1.9, 21.91], [4.95, 0.95, 23.58], [1.64, 2.85, 26.8], [3.27, 1.88, 28.47], [1.64, 2.85, 30.15], [3.31, 3.8, 7.06], [1.65, 4.76, 8.73], [3.3, 3.8, 10.39], [1.65, 4.76, 13.7], [3.3, 3.81, 15.37], [1.65, 4.76, 17.04], [3.3, 3.81, 20.24], [1.65, 4.76, 21.91], [3.3, 3.81, 23.58], [-0.0, 5.7, 26.8], [1.64, 4.75, 28.48], [-0.0, 5.7, 30.15], [-0.0, 3.7, 53.45], [5.04, 1.0, 53.46], [1.56, 0.99, 53.45], [3.3, 5.58, 53.36], [1.76, 2.91, 53.35], [4.84, 2.91, 53.35], [0.0, 5.71, 53.32], [1.66, 2.85, 51.25], [3.3, 5.7, 51.25], [0.0, 5.7, 51.15], [4.95, 2.85, 51.25], [-1.65, 4.75, 50.47], [3.3, 1.9, 50.47], [0.0, 1.89, 50.48], [1.66, 4.75, 50.47], [3.3, 1.89, 48.38], [-1.65, 4.75, 48.38], [1.65, 4.75, 48.38], [0.0, 1.89, 48.38], [0.0, 3.8, 47.63], [4.95, 0.94, 47.63], [1.65, 0.94, 47.63], [3.3, 3.8, 47.63], [4.95, 0.94, 45.52], [0.0, 3.8, 45.52], [3.3, 3.8, 45.52], [1.65, 0.94, 45.52], [1.65, 2.84, 44.77], [3.3, 5.7, 44.77], [0.0, 5.7, 44.77], [4.95, 2.84, 44.77], [3.3, 5.7, 42.67], [1.65, 2.84, 42.67], [4.95, 2.84, 42.67], [0.0, 5.7, 42.67], [3.3, 1.89, 41.92], [-1.65, 4.75, 41.92], [1.65, 4.75, 41.92], [0.0, 1.89, 41.92], [-1.65, 4.75, 39.81], [3.3, 1.89, 39.81], [0.0, 1.89, 39.81], [1.65, 4.75, 39.81], [4.95, 0.94, 39.06], [0.0, 3.8, 39.06], [3.3, 3.8, 39.06], [1.65, 0.94, 39.06], [0.04, 3.82, 36.97], [4.95, 0.89, 36.97], [1.65, 0.94, 36.93], [3.26, 3.82, 36.97], [3.3, 5.7, 36.16], [1.65, 2.85, 36.16], [4.95, 2.84, 36.37], [0.0, 5.7, 36.16], [1.65, 2.93, 34.01], [3.22, 5.66, 34.01], [0.08, 5.66, 34.01], [4.95, 2.84, 34.4], [-1.65, 4.69, 33.33], [3.35, 1.92, 33.33], [-0.05, 1.92, 33.33], [1.65, 4.75, 33.16], [4.95, 2.84, 32.36]], "largest_force_eV_per_A": 0.01}, "notes_on_the_results": {"warnings": ["The slab of BeS carries a field, by which its levels are put 0.28 eV lower at the interface than in its middle. The values are less sure for that.", "In the slab of BeS, the elements' potentials have shifted from the bulk's by amounts that differ by 0.26 eV, and their mean places its edges.", "BeS's bare levels, and so the dipole, are those of its partly filled plane, and may be far from a real surface's. So may the line-up, where the crystals hardly bond.", "The joined cell has rearranged, moving an atom of W in WSe₂ by 1.9 Å and an atom of Be in BeS by 2.2 Å, and another search could end elsewhere.", "Alone, the slab of WSe₂ has rearranged, moving an atom of Se by 1.9 Å, much as in the joined cell. Its bare levels are that slab's, and the work is measured against it.", "Alone, the slab of BeS has rearranged, moving an atom of Be by 2.5 Å. Its bare levels are that slab's, and the work is measured against it."]}, "run_times": ["structure search with the learned potential PET-MAD and D3 (112 atoms): 250 s on 16 vCPUs (AMD EPYC).", "r²SCAN+rVV10 potentials and edges of a bulk crystal in our DFT code, 2 runs (2 to 6 atoms): 4 to 6 s each on 16 vCPUs (AMD EPYC).", "HSE06 band edges of a bulk crystal in our DFT code, 2 runs (2 to 6 atoms): 6 to 15 s each on 16 vCPUs (AMD EPYC).", "r²SCAN+rVV10 relaxation of a slab in our DFT code, 5 runs (48 to 112 atoms): 64 to 471 s each on 16 vCPUs (AMD EPYC).", "r²SCAN+rVV10 single point of a slab in our DFT code, 5 runs (48 to 112 atoms): 25 to 152 s each on 16 vCPUs (AMD EPYC)."]}